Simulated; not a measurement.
{"formula": "Fr2Cu3SnF12", "space_group": "R-3m", "property": "refractive index and optical absorption", "method": {"name": "r²SCAN by independent particles, moved to HSE06's gap, without excitons, local fields, phonons or spin–orbit coupling", "program": "dft", "known_error": "We have no test on magnets, and in our tests on 54 other crystals with direct gaps over 1.2 eV, it missed the refractive index measured below the gap by 3% on average."}, "notes": ["The onsets share the error of HSE06's gap. In our tests on 44 magnetic insulators of 3d metals, HSE06 missed the measured gap, mostly an edge of absorption, by 0.7 eV on average, and was usually too wide.", "The remaining notes are on the crystal's structure and ground state.", "Nearly all the compounds of Fr from which the hull is built are copies of like elements' compounds, so a missing competing phase is likelier than usual.", "r²SCAN can choose the wrong magnetic order, or give one to a crystal that really has none."], "caution": "Some of these results are doubtful; see the notes after them.", "structure": {"cell": {"a": 7.137, "c": 20.517}, "sites": [["Fr", "6c", 0, 0, 0.3919], ["Cu", "9d", 0.5, 0, 0.5], ["Sn", "3a", 0, 0, 0], ["F", "18h", 0.129, 0.871, 0.1814], ["F", "18h", 0.1327, 0.8673, 0.9462]], "relaxed_in": "r²SCAN", "starting_structure": "a guess, made by putting other elements into another crystal's structure, with its cell estimated from like compounds, by learned potentials and a fit to DFT's volumes"}, "values": {"refractive_index_at_long_wavelengths": 1.5, "electronic_permittivity": 2.24, "refractive_index_at_589_nm": 1.51, "refractive_index_at_589_nm_by_polarisation": {"across c": 1.53, "along c": 1.46}, "birefringence_at_long_wavelengths": 0.066, "birefringence_at_589_nm": 0.074, "abbe_number": 63, "onset_of_direct_absorption_at_1_per_μm_eV": 5.04, "onset_above_band_gap_eV": 0.38, "onset_of_direct_absorption_at_10_per_μm_eV": 5.7, "direct_absorption_at_589_nm_per_μm": 0, "efficiency_of_an_ideal_solar_cell_0.5_μm_thick_by_direct_absorption_percent": 0.0}, "ground_state": {"method": "r²SCAN", "program": "dft", "energy_above_hull_meV_per_atom": 0, "magnetic_order": "ferrimagnetic", "kind_of_order_is_decided_in_this_method": false}, "notes_on_the_results": {"notes": ["Every transition is moved up by 3.40 eV, which makes the least direct gap 4.67 eV, as in HSE06. That is also its band gap, to within 0.02 eV.", "The transition across r²SCAN's least direct gap, at Γ, is forbidden or nearly so: its Kane energy 2|p|²/m is under 0.01 eV. No transition at that point up to 3.0 eV higher has a mean Kane energy of 1 eV.", "Direct absorption that is under 1 per μm, but can still matter in a thick piece, begins at the least direct gap of 4.67 eV.", "Some polarisation reaches 1 per μm at 4.97 eV, and at 7.41 eV all of them do, a spread of 2.44 eV. By axis, it is first reached at 5.00 eV across c and 7.41 eV along c.", "Up to 12 eV, the mean ε₂, smoothed by 0.1 eV, has peaks of 0.97 at 6.3 eV, 0.56 at 8.7 eV, 0.58 at 9.5 eV and 1.3 at 11.3 eV.", "The shift exceeds the gap that it corrects, so the strength of the absorption near the edge is uncertain. Where that absorption is strong, the index is uncertain too, even at long wavelengths. In a magnet one shift for all transitions is crude, and those within an ion's own shell, which colour many such crystals, are missing. Its magnetic order, with its orbitals, has less symmetry than the given structure, and so adds to any difference between polarisations. Domains, or warmth, would average that part out.", "The order of its spins splits polarisations that the given structure makes alike, so the spread of the onsets is unsure, and the birefringence may owe something to that order.", "The remaining notes are on the crystal's structure and ground state.", "The magnetic order is undecided, since the lowest states are too close to rank with confidence.", "The gap depends on the order: in r²SCAN and on the same k-points, another state, with opposed spins and no net moment, has a gap that is 0.19 eV wider.", "A non-collinear magnetic order, of which none was calculated, is likely to be lower.", "In its magnetic order, a distortion shifts atoms by up to 0.02 Å, which is averaged out in the structure that is given.", "Without a U, the gap in r²SCAN of a compound with moments on an open d shell can be several times too narrow."]}, "run_times": {"this_property": ["HSE06 single point with band energies (18 atoms, 3×3×3 k-mesh, bands at 5 k-points, spin-polarised): 60 s on 32 vCPUs (Intel Xeon).", "r²SCAN single point with independent-particle optics, 2 runs (18 atoms, 200 k-points, spin-polarised): 36 s (1 k-point for the optics, 25 empty bands) and 8.8 min (62 empty bands, k·p interpolation between the k-points) on 16 vCPUs (AMD EPYC).", "Together these used 3.0 vCPU-hours."]}}